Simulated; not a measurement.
{"property": "how strain changes a point defect's energies", "host": "zinc-blende BN", "formula": "BN", "defect": "Be on a site of B paired with a vacancy of N", "symbol": "Be_B–v_N", "method": "Plane-wave PAW DFT, in a supercell of 256 sites with one k-point away from Γ, Gaussian smearing of 0.01 eV and no symmetry, at 0 K and without vibrations, dispersion or spin–orbit coupling. Each charge starts from its own lowest site, structure and spin, which a search of many sites, rebonded shapes and random moves had found in r²SCAN and HSE06, without strain and with an older build. Other low shapes or spins were tried again here, and any that came lower was taken. HSE06 relaxed the atoms to 0.005 eV/Å without strain, and to 0.01 at each strain of the series. DD-r²SCAN and r²SCAN each moved the atoms again, without strain. Each method has its own lattice and elastic constants, and its cutoff's middle is 510 eV in HSE06, 570 eV in DD-r²SCAN and 570 eV in r²SCAN. DD-r²SCAN is a dielectric-dependent global hybrid on r²SCAN, whose 22.4% of exact exchange is the inverse of r²SCAN's optical permittivity. G₀W₀ gives only the slope of the host's gap, on r²SCAN's orbitals and lattice and among 6×6×6 k-points. Each relaxed cell was searched for lower electronic states, with an open shell's net spin held. A strained one starts from the unstrained structure and magnetic order, so another form may come lower under strain. Dipoles come from the stress less the perfect supercell's, averaged over the defect's own symmetry. Charged formation energies have Kumagai and Oba's correction, with r²SCAN's static permittivity and its slope in the strain. Their dipoles take the band edge's own slope, in place of the program's estimated offset.", "known_error": "Against measurements, and as a share of their mean size, HSE06 missed the volumes of 12 dopants in Si, Ge, GaAs and diamond by 20% on average, the pressure shifts of 16 levels in Si, Ge, GaAs and InP by 19%, and the traceless dipoles of 6 defects in Si and diamond by 26%, with every clear sign right. Most of those levels' shifts are largely the band's own. No other host was checked, and so no oxide or nitride.", "definitions": "Strain and stress are positive in tension. The conventional cell's a lies along x and its b in the plane of x and y, and tensors are listed as xx, yy, zz, yz, xz and xy. The elastic dipole is minus the formation energy's slope in the strain, with the atoms' chemical potentials fixed. The relaxation volume is that energy's slope in the pressure, where 1 Å³ is 6.24 meV/GPa. It's the crystal's change of volume at a fixed number of sites. An atom's listed neighbours are only its nearest, and may leave out bonds that are over about a tenth longer. So these volumes and the series leave out the new site that a vacancy's atom may take elsewhere, which its formation volume and enthalpy would include. A charged defect's values depend on where its electrons go, and have the Fermi level tied to the valence band's top unless they name the conduction band. Where a strain splits either edge, dipoles and slopes take its mean, while the series takes the highest valence state and the lowest conduction one. Under biaxial strain the crystal is a film on the named plane with a free face, and under uniaxial stress a bar along the named direction with free sides, both by linear elasticity. Slopes are for the printed orientation under each equivalent plane or direction. The series takes at each sign the one that lowers the energy most, as if the defect could turn. Each charge is oriented and turned by itself, so the difference of two charges' printed slopes needn't be a level's.", "notes": ["By the search it can also take the charge -2 and -1, at which it wasn't strained."], "host_crystal": {"space_group": "F-43m", "a_b_c_Å": {"HSE06": [3.596, 3.596, 3.596], "DD-r²SCAN": [3.592, 3.592, 3.592], "r²SCAN": [3.61, 3.61, 3.61]}, "volume_per_atom_Å3": {"HSE06": 5.81, "DD-r²SCAN": 5.79, "r²SCAN": 5.88}, "bulk_modulus_GPa": {"HSE06": 404, "DD-r²SCAN": 411, "r²SCAN": 390}, "elastic_constants_in_HSE06_GPa": {"C11": 841, "C12": 186, "C44": 482}, "band_gap_eV": {"HSE06": 5.8, "DD-r²SCAN": 6.7, "r²SCAN": 5.0}, "gap_under_pressure_meV_per_GPa": {"HSE06": 3.3, "DD-r²SCAN": 3.8, "r²SCAN": 3.3, "G₀W₀": 5.0}, "dipole_to_add_per_unit_charge_for_the_conduction_band_in_HSE06_eV": [1.3, 1.3, 1.3, 0.0, 0.0, 0.0]}, "states": [{"charge": 2, "net_spin_μB": 0, "structure_in_HSE06": {"point_group_within_0.04_Å": "3m", "in_words": "One Be has 3 N at 1.57 Å, and lies 0.30 Å from a site of B, which in the perfect crystal has 4 neighbours at a mean 1.56 Å. A site of N, which in the perfect crystal has 4 neighbours at a mean 1.56 Å, is empty, with 1 Be at 1.86 Å and 3 B at 1.92 Å from its middle. The host's other largest moves are B by 0.36 Å, B by 0.36 Å and B by 0.36 Å.", "nearest_atoms_Å": ["Be 0.54 -0.54 -0.54", "N 1.30 -1.30 0.60", "N -0.60 -1.30 -1.30", "N 1.30 0.60 -1.30", "B -1.64 -0.58 1.64", "B 0.58 1.64 1.64", "B -1.64 1.64 -0.58"]}, "Bader_charges_and_volumes_in_HSE06": "Be +1.69 e and 1.6 Å³; the perfect host's B +2.24 e and 1.5 Å³; the perfect host's N -2.24 e and 10.1 Å³", "elastic_dipole_eV": {"HSE06": [15.4, 15.4, 15.4, -3.8, 3.8, 3.8], "DD-r²SCAN": [15.5, 15.5, 15.5, -3.9, 3.9, 3.9], "r²SCAN": [14.9, 14.9, 14.9, -3.8, 3.8, 3.8]}, "relaxation_volume_Å3": {"HSE06": 6.1, "DD-r²SCAN": 6.0, "r²SCAN": 6.1}, "relaxation_volume_with_the_Fermi_level_at_the_conduction_band_Å3": {"HSE06": 7.2, "DD-r²SCAN": 7.2, "r²SCAN": 7.2}, "slopes_of_the_formation_energy": {"meV_per_%_of_biaxial_strain": {"(0 0 1), (0 1 0), (1 0 0)": {"HSE06": -240, "DD-r²SCAN": -243, "r²SCAN": -236}}, "meV_per_%_of_strain_under_uniaxial_stress": {"[1 1 0], [0 1 -1], [1 0 1]": {"HSE06": -159, "DD-r²SCAN": -161, "r²SCAN": -156}, "[1 -1 0], [1 0 -1], [0 1 1]": {"HSE06": -84, "DD-r²SCAN": -84, "r²SCAN": -81}}}}, {"charge": 1, "net_spin_μB": 1, "structure_in_HSE06": {"point_group_within_0.04_Å": "3m", "in_words": "One Be has 3 N at 1.59 Å, and lies on a site of B, which in the perfect crystal has 4 neighbours at a mean 1.56 Å. A site of N, which in the perfect crystal has 4 neighbours at a mean 1.56 Å, is empty, with 1 Be at 1.69 Å and 3 B at 1.78 Å from its middle. The largest moments, in μB, are 0.15 on B, 0.15 on B and 0.15 on B.", "nearest_atoms_Å": ["Be 0.49 0.49 0.49", "N 1.35 1.35 -0.55", "N 1.35 -0.55 1.35", "N -0.55 1.35 1.35", "B 0.54 -1.51 -1.51", "B -1.51 0.54 -1.51", "B -1.51 -1.51 0.54"]}, "Bader_charges_and_volumes_in_HSE06": "Be +1.67 e and 1.7 Å³", "elastic_dipole_eV": {"HSE06": [8.6, 8.6, 8.6, -2.8, -2.8, -2.8], "DD-r²SCAN": [8.7, 8.7, 8.7, -2.8, -2.8, -2.8], "r²SCAN": [8.4, 8.4, 8.4, -2.8, -2.8, -2.8]}, "relaxation_volume_Å3": {"HSE06": 3.4, "DD-r²SCAN": 3.4, "r²SCAN": 3.4}, "relaxation_volume_with_the_Fermi_level_at_the_conduction_band_Å3": {"HSE06": 4.0, "DD-r²SCAN": 4.0, "r²SCAN": 4.0}, "slopes_of_the_formation_energy": {"meV_per_%_of_biaxial_strain": {"(0 0 1), (0 1 0), (1 0 0)": {"HSE06": -135, "DD-r²SCAN": -136, "r²SCAN": -132}}, "meV_per_%_of_strain_under_uniaxial_stress": {"[1 1 0], [0 1 1], [1 0 1]": {"HSE06": -40, "DD-r²SCAN": -41, "r²SCAN": -38}, "[1 -1 0], [1 0 -1], [0 1 -1]": {"HSE06": -96, "DD-r²SCAN": -97, "r²SCAN": -94}}}}, {"charge": 0, "net_spin_μB": 0, "structure_in_HSE06": {"point_group_within_0.04_Å": "3m", "in_words": "One Be has 3 N at 1.63 Å, and lies on a site of B, which in the perfect crystal has 4 neighbours at a mean 1.56 Å. A site of N, which in the perfect crystal has 4 neighbours at a mean 1.56 Å, is empty, with 1 Be at 1.54 Å and 3 B at 1.61 Å from its middle.", "nearest_atoms_Å": ["Be 0.44 0.44 0.44", "B 0.48 -1.38 -1.38", "B -1.38 0.48 -1.38", "B -1.38 -1.38 0.48", "N 1.39 1.39 -0.50", "N 1.39 -0.50 1.39", "N -0.50 1.39 1.39"]}, "Bader_charges_and_volumes_in_HSE06": "Be +1.66 e and 1.7 Å³", "elastic_dipole_eV": {"HSE06": [1.0, 1.0, 1.0, -1.4, -1.4, -1.4], "DD-r²SCAN": [1.2, 1.2, 1.2, -1.4, -1.4, -1.4], "r²SCAN": [1.2, 1.2, 1.2, -1.6, -1.6, -1.6]}, "relaxation_volume_Å3": {"HSE06": 0.4, "DD-r²SCAN": 0.5, "r²SCAN": 0.5}, "slopes_of_the_formation_energy": {"meV_per_%_of_biaxial_strain": {"(0 0 1), (0 1 0), (1 0 0)": {"HSE06": -16, "DD-r²SCAN": -19, "r²SCAN": -19}}, "meV_per_%_of_strain_under_uniaxial_stress": {"[1 1 0], [0 1 1], [1 0 1]": {"HSE06": 6, "DD-r²SCAN": 5, "r²SCAN": 6}, "[1 -1 0], [1 0 -1], [0 1 -1]": {"HSE06": -22, "DD-r²SCAN": -24, "r²SCAN": -25}}}}], "levels": [{"transition": "(+2/+1)", "above_the_valence_band_eV": {"HSE06": 1.01, "DD-r²SCAN": 1.37, "r²SCAN": 0.41}, "growth_of_its_distance_from_the_valence_band_meV_per_GPa": {"HSE06": -17, "DD-r²SCAN": -16, "r²SCAN": -17}, "growth_of_its_distance_from_the_conduction_band_meV_per_GPa": {"HSE06": 20, "DD-r²SCAN": 20, "r²SCAN": 20}}, {"transition": "(+1/0)", "above_the_valence_band_eV": {"HSE06": 1.1, "DD-r²SCAN": 1.57, "r²SCAN": 0.64}, "growth_of_its_distance_from_the_valence_band_meV_per_GPa": {"HSE06": -19, "DD-r²SCAN": -18, "r²SCAN": -18}, "growth_of_its_distance_from_the_conduction_band_meV_per_GPa": {"HSE06": 22, "DD-r²SCAN": 22, "r²SCAN": 22}}], "agreement_of_the_methods": "Each of the defect's volumes and slopes has 3 methods. Of the 16 that aren't close to zero, they agree on every sign, and their range is a median 3% of the largest size. They agree on the order of the charges' volumes.", "series_in_HSE06": {"hydrostatic_pressure": {"volume_change_%": [-1.5, 0.0, 1.5], "pressure_GPa": [6.24, 0.0, -5.89], "band_gap_eV": [5.824, 5.805, 5.784], "charge_+2": {"change_in_formation_energy_meV": [230, 0, -235], "the_same_at_the_conduction_band_meV": [269, 0, -276], "mean_distance_from_Be_to_its_3_nearest_N_Å": [1.56, 1.568, 1.576], "mean_distance_from_an_empty_site_of_N_to_its_neighbours_Å": [1.888, 1.904, 1.92]}, "charge_+1": {"change_in_formation_energy_meV": [126, 0, -134], "the_same_at_the_conduction_band_meV": [146, 0, -154], "mean_distance_from_Be_to_its_3_nearest_N_Å": [1.587, 1.594, 1.602], "mean_distance_from_an_empty_site_of_N_to_its_neighbours_Å": [1.741, 1.758, 1.775]}, "charge_0": {"change_in_formation_energy_meV": [9, 0, -20], "mean_distance_from_Be_to_its_3_nearest_N_Å": [1.623, 1.63, 1.637], "mean_distance_from_an_empty_site_of_N_to_its_neighbours_Å": [1.579, 1.596, 1.613]}, "(+2/+1)_above_the_valence_band_eV": [0.903, 1.008, 1.108], "(+1/0)_above_the_valence_band_eV": [0.982, 1.099, 1.212]}, "biaxial_strain_on_(0 0 1)_unless_another_is_named": {"strain_%": [-2.0, -1.0, 0.0, 1.0, 2.0], "stress_GPa": [-20.32, -9.8, 0.0, 9.12, 17.6], "volume_change_per_unit_strain": 1.56, "band_gap_eV": [5.566, 5.687, 5.805, 5.522, 5.257], "rise_of_the_valence_top_beyond_its_mean_slope_meV": [110, 52, 0, 95, 186], "what_spin–orbit_coupling_would_add_to_that_rise_meV": [-1, -1, 0, -8, -7], "charge_+2": {"change_in_formation_energy_meV": [613, 324, 0, -72, -190], "the_same_at_the_conduction_band_meV": [136, 89, 0, -637, -1285], "mean_distance_from_Be_to_its_3_nearest_N_Å": [1.552, 1.56, 1.568, 1.576, 1.584], "mean_distance_from_an_empty_site_of_N_to_its_neighbours_Å": [1.87, 1.888, 1.904, 1.92, 1.935]}, "charge_+1": {"change_in_formation_energy_meV": [309, 170, 0, -56, -147], "the_same_at_the_conduction_band_meV": [71, 52, 0, -339, -694], "mean_distance_from_Be_to_its_3_nearest_N_Å": [1.58, 1.587, 1.594, 1.602, 1.609], "mean_distance_from_an_empty_site_of_N_to_its_neighbours_Å": [1.722, 1.74, 1.758, 1.776, 1.793]}, "charge_0": {"change_in_formation_energy_meV": [-28, 1, 0, -29, -84], "mean_distance_from_Be_to_its_3_nearest_N_Å": [1.615, 1.622, 1.63, 1.637, 1.645], "mean_distance_from_an_empty_site_of_N_to_its_neighbours_Å": [1.562, 1.579, 1.596, 1.614, 1.632]}, "(+2/+1)_above_the_valence_band_eV": [0.704, 0.854, 1.008, 1.023, 1.051], "(+1/0)_above_the_valence_band_eV": [0.761, 0.93, 1.099, 1.125, 1.161]}, "uniaxial_stress_along_[1 1 0]_unless_another_is_named": {"strain_%": [-1.0, 0.0, 1.0], "stress_GPa": [-9.84, 0.0, 9.25], "volume_change_per_unit_strain": 0.79, "band_gap_eV": [5.718, 5.805, 5.655], "rise_of_the_valence_top_beyond_its_mean_slope_meV": [53, 0, 47], "what_spin–orbit_coupling_would_add_to_that_rise_meV": [-7, 0, -7], "charge_+2": {"direction": ["[1 -1 0]", null, "[1 1 0]"], "change_in_formation_energy_meV": [182, 0, -75], "the_same_at_the_conduction_band_meV": [8, 0, -374], "mean_distance_from_Be_to_its_3_nearest_N_Å": [1.566, 1.568, 1.574], "mean_distance_from_an_empty_site_of_N_to_its_neighbours_Å": [1.896, 1.904, 1.912]}, "charge_+1": {"direction": ["[1 1 0]", null, "[1 -1 0]"], "change_in_formation_energy_meV": [86, 0, -58], "the_same_at_the_conduction_band_meV": [-1, 0, -208], "mean_distance_from_Be_to_its_3_nearest_N_Å": [1.594, 1.594, 1.601], "mean_distance_from_an_empty_site_of_N_to_its_neighbours_Å": [1.749, 1.758, 1.767]}, "charge_0": {"direction": ["[1 1 0]", null, "[1 -1 0]"], "change_in_formation_energy_meV": [-14, 0, -32], "mean_distance_from_Be_to_its_3_nearest_N_Å": [1.63, 1.63, 1.637], "mean_distance_from_an_empty_site_of_N_to_its_neighbours_Å": [1.588, 1.596, 1.605]}, "(+2/+1)_above_the_valence_band_eV": [0.912, 1.008, 1.024], "(+1/0)_above_the_valence_band_eV": [1.0, 1.099, 1.125]}}, "run_times": ["r²SCAN relaxation and search for lower states of the perfect supercell, in the DFT code (256 atoms): 100 s on 8 vCPUs (AMD EPYC).", "r²SCAN relaxation, in the DFT code, 7 runs (255 atoms): 53 to 133 s each on 8 vCPUs (AMD EPYC 9755).", "HSE06 relaxation and search for lower states of the perfect supercell, in the DFT code (256 atoms): 29 s on one H200.", "HSE06 relaxation and search for lower states, in the DFT code, 3 runs (255 atoms): 29 to 33 s each on one H100.", "HSE06 relaxations and searches for lower states under strain of the perfect supercell, in the DFT code (256 atoms): 44 s on one H100.", "HSE06 relaxations and searches for lower states under strain of the perfect supercell, in the DFT code, 3 runs (256 atoms): 42 to 103 s each on one H200.", "HSE06 relaxations and searches for lower states under strain, in the DFT code, 3 runs (255 atoms): 158 to 165 s each on one H100.", "DD-r²SCAN relaxation and search for lower states of the perfect supercell, in the DFT code (256 atoms): 29 s on one H200.", "DD-r²SCAN relaxation and search for lower states, in the DFT code, 3 runs (255 atoms): 33 to 44 s each on one H100.", "r²SCAN relaxation and search for lower states, in the DFT code, 3 runs (255 atoms): 136 to 350 s each on 8 vCPUs (AMD EPYC 9755)."]}